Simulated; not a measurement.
{"formula": "MnSi3P3", "space_group": "P2_1", "property": "plasma frequency and Fermi velocity", "method": {"name": "r²SCAN", "program": "The DFT code and BoltzTraP2 26.3.1", "known_error": "In our tests on 28 metals, its plasma frequencies missed the measured ones by 13% in the median and were mostly too high, most of all in the magnets Fe and FeSn, at 1.7 and 2.6 times the measured."}, "notes": ["BoltzTraP2 interpolated the bands from 336 irreducible k-points. The sums over the Fermi surface are at 300 K, without spin–orbit coupling. The plasma frequency is Drude's, unscreened. All electrons are taken to have one mean free path λ, which isn't calculated. Correlations that make electrons heavier are left out.", "These are the figures of the magnetic order that is given, and can change much with that order.", "The remaining notes are on the crystal's structure and ground state.", "r²SCAN can give a metal moments that are too large, or that the real one lacks, and can choose the wrong order."], "caution": "The crystal's structure or ground state is in some doubt; see the notes after the results.", "values": {"plasma_frequency_eV": 1.34, "rms_fermi_velocity_1e5_m_per_s": 2.39, "resistivity_times_mean_free_path_1e-16_ohm_m2": 70.7, "lowest_plasma_frequency_eV": 0.54, "highest_plasma_frequency_eV": 2.14, "resistivity_times_mean_free_path_along_best_axis_1e-16_ohm_m2": 29.3, "resistivity_times_mean_free_path_along_worst_axis_1e-16_ohm_m2": 329, "spin_polarisation_of_current_percent": -100}, "structure": {"cell": {"a": 6.053, "b": 5.821, "c": 13.038, "beta": 90.05}, "sites": [["Mn", "2a", 0.0015, 0, 0.1258], ["Mn", "2a", 0.4789, 0.5599, 0.3884], ["Si", "2a", 0.0634, 0.0221, 0.4314], ["Si", "2a", 0.0994, 0.8774, 0.9532], ["Si", "2a", 0.1715, -0.0014, 0.6796], ["Si", "2a", 0.3622, 0.4506, 0.9282], ["Si", "2a", 0.3718, 0.4662, 0.2183], ["Si", "2a", 0.4667, 0.4347, 0.6732], ["P", "2a", 0.0229, 0.6094, 0.1761], ["P", "2a", 0.1184, 0.6346, 0.4264], ["P", "2a", 0.1293, 0.6062, 0.7106], ["P", "2a", 0.3622, 0.0754, 0.1816], ["P", "2a", 0.404, 0.1836, 0.4459], ["P", "2a", 0.4466, 0.0577, 0.9291]], "relaxed_in": "r²SCAN", "starting_structure": "a guess, made by putting other elements into another crystal's structure, and relaxing or resizing it with learned potentials"}, "ground_state": {"method": "r²SCAN", "program": "dft", "energy_above_hull_meV_per_atom": 83, "magnetic_order": "ferromagnetic", "kind_of_order_is_decided_in_this_method": false}, "notes_on_the_results": {"notes": ["The plasma frequency is 2.14 eV along a, 0.69 along b and 0.54 along c, with a root mean square of 1.34.", "The resistivity times λ is 29.3 × 10⁻¹⁶ Ω m² along a, 191 along b and 329 along c, with a harmonic mean of 70.7.", "The mean plasma frequency is 0.00 eV for the majority spin and 1.34 eV for the minority spin, which add in squares. In these sums the two spins have 0.00 and 0.20 states per eV and atom. With one relaxation time, the current's spin polarisation is 100%, in favour of the minority spin.", "The remaining notes are on the crystal's structure and ground state.", "The magnetic order is undecided, since the lowest states are too close to rank with confidence."]}, "run_times": {"this_property": ["r²SCAN single point with band energies, 5 runs (28 atoms, 224 k-points, spin-polarised): from 1.8 min (bands at 52 k-points) to 3.4 min (bands at 320 k-points) on 16 vCPUs (AMD EPYC), summing to 13 min.", "BoltzTraP2, band interpolation and Boltzmann transport, 3 runs (28 atoms): from 3 s (10 bands, 52 irreducible k-points) to 4 s (11 bands, 336 irreducible k-points) on 4 vCPUs (AMD EPYC), summing to 10 s.", "Together these used 3.6 vCPU-hours."]}}